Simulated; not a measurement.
{"formula": "Zr2Ni5Rh", "space_group": "Pbam", "property": "Bader charges", "method": {"name": "r²SCAN, with Bader's analysis of the density", "program": "our DFT code", "known_error": "In our tests on over 100 crystals, our DFT code's and VASP's mean charges of an element differed by 0.01 e in the median, and by about 0.3 e at most, in perchlorates, where our DFT code's match a calculation with all the electrons."}, "notes": ["A Bader charge is not an oxidation state: in a salt it's usually smaller, and in an alloy it also counts how the atoms share the space.", "Our own script averages the atoms' charges, and gives any maximum of the density on a bond between two like atoms of a non-metal or metalloid to those atoms.", "Electrons between the atoms, as in an electride, count as an atom's unless the density has a maximum there."], "caution": "The crystal's structure or ground state is in some doubt; see the notes after the results.", "values": {"mean_charges_e": {"Zr": 1.61, "Ni": -0.47, "Rh": -0.87}, "mean_basin_volumes_Å3": {"Zr": 12.0, "Ni": 13.0, "Rh": 16.9}}, "structure": {"cell": {"a": 5.323, "b": 10.63, "c": 3.742}, "sites": [["Zr", "4g", 0.2506, 0.3743, 0], ["Ni", "2b", 0, 0, 0.5], ["Ni", "4g", 0.2438, 0.1282, 0], ["Ni", "4h", 0.0026, 0.7525, 0.5], ["Rh", "2d", 0, 0.5, 0.5]], "relaxed_in": "r²SCAN", "starting_structure": "a guess, made by putting other elements into a known structure and scaling its cell"}, "ground_state": {"method": "r²SCAN", "program": "our DFT code", "energy_above_hull_meV_per_atom": 10, "magnetic_order": "ferromagnetic", "kind_of_order_is_decided_in_this_method": false}, "notes_on_the_results": {"notes": ["The remaining notes are on the crystal's structure and ground state.", "The magnetic order is undecided, since no order with opposed spins was tried. DFT often gives a metal weak moments that the real one lacks, so this one's may not be real."]}, "run_times": {"this_property": ["Our DFT code, r²SCAN single point with Bader charges (16 atoms, 420 k-points, spin-polarised): 3.0 min on 16 vCPUs (Intel Xeon)."]}}